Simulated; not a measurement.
{"formula": "Gd5O4(TeO3)2Br3", "space_group": "C2/m", "property": "altermagnetism and spin splitting", "method": {"name": "r²SCAN", "program": "dft", "known_error": "Its classing of a given order agreed with a second analysis for all 137 antiferromagnets in our tests, so it is as sure as the calculated order and structure."}, "notes": ["These values belong to the calculated collinear order, which may well not be the real one, and another order would have others.", "The values leave out spin–orbit coupling.", "The remaining notes are on the crystal's structure and ground state.", "The gap in r²SCAN is typically 20 to 30% too narrow, by our tests.", "r²SCAN can choose the wrong magnetic order, or give one to a crystal that really has none."], "caution": "The crystal's structure or ground state is in some doubt; see the notes after the results.", "structure": {"cell": {"a": 12.487, "b": 5.581, "c": 10.329, "beta": 92.01}, "sites": [["Gd", "2a", 0, 0, 0], ["Gd", "4i", 0.293, 0, 0.0988], ["Gd", "4i", 0.3942, 0, 0.7804], ["Te", "4i", 0.0797, 0, 0.6823], ["Br", "2d", 0, 0.5, 0.5], ["Br", "4i", 0.1782, 0, 0.3574], ["O", "4i", 0.2212, 0, 0.7371], ["O", "8j", 0.0462, 0.2437, 0.8038], ["O", "8j", 0.1468, 0.2521, 0.0554]], "relaxed_in": "r²SCAN", "starting_structure": "a guess, made by putting other elements into another crystal's structure, and relaxing or resizing it with learned potentials"}, "values": {"is_altermagnet": false, "largest_spin_moment_within_a_sphere_μB": 6.88}, "ground_state": {"method": "r²SCAN", "program": "dft", "energy_above_hull_meV_per_atom": 0, "magnetic_order": "antiferromagnetic", "kind_of_order_is_decided_in_this_method": false}, "notes_on_the_results": {"notes": ["In the calculated order, spins are opposed in all of the Gd2–Gd3 pairs at 3.57 Å and in all of the Gd2–Gd2 pairs at 3.60 Å. An element's sites are numbered as they come in the structure. The real crystal's pattern can be another.", "It isn't an altermagnet, since a translation takes one spin's atoms to the other's, which makes the two spins' bands the same at every k-point. None of the orders that were searched is one.", "The remaining notes are on the crystal's structure and ground state.", "The magnetic order is undecided, since the lowest states are too close to rank with confidence."]}}